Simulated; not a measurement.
{"formula": "CuNiMn4Se8", "space_group": "F-43m", "property": "band gap", "method": {"name": "HSE06, without phonons or spin–orbit coupling", "program": "dft", "known_error": "In our tests HSE06 and r²SCAN disagreed on which magnets are half-metals, as on Co₂MnSi and Co₂FeSi, and we have no test of one spin's gap against measurement."}, "notes": ["HSE06 exaggerates a metal's splitting of the spins, and can make a half-metal of one that really has no such gap, or no moments.", "The calculation keeps the crystal's symmetry, so it could miss a gap that needs orbitals or charges to order, or atoms to pair.", "The remaining notes are on the crystal's structure and ground state.", "Without a U, r²SCAN can turn an insulating sulfide or selenide with moments into a metal, as r²SCAN did GaV₄S₈ in our tests, though most such metals had no gap in HSE06 either.", "r²SCAN can give a metal moments that are too large, or that the real one lacks, and can choose the wrong order."], "caution": "Some of these results are doubtful; see the notes after them.", "values": {"band_gap_eV": 0.0, "gap_of_one_spin_eV": 1.57}, "structure": {"cell": {"a": 10.426}, "sites": [["Cu", "4a", 0, 0, 0], ["Ni", "4c", 0.25, 0.25, 0.25], ["Mn", "16e", 0.6252, 0.6252, 0.6252], ["Se", "16e", 0.3796, 0.3796, 0.3796], ["Se", "16e", 0.8689, 0.8689, 0.8689]], "relaxed_in": "r²SCAN", "starting_structure": "a guess, made by putting other elements into another crystal's structure, and relaxing or resizing it with learned potentials"}, "ground_state": {"method": "r²SCAN", "program": "dft", "energy_above_hull_meV_per_atom": 10, "band_gap_eV": 0.0, "magnetic_order": "ferrimagnetic"}, "notes_on_the_results": {"notes": ["It is a half-metal in HSE06: the minority spin has a gap of 1.57 eV, with the Fermi level about 0.3 eV above the gap's lower edge.", "HSE06's state is the lower of two that were found with the d or f orbitals filled differently, by 11 meV per atom.", "In r²SCAN it isn't a half-metal."]}, "run_times": {"this_property": ["HSE06 single point with band energies (14 atoms, 4×4×4 k-mesh, bands at 2 k-points, spin-polarised): 4.7 min on 16 vCPUs (AMD EPYC).", "PBEsol+U single point (14 atoms, 2×2×2 k-mesh, spin-polarised): 12 s on 4 vCPUs (AMD EPYC).", "PBEsol+U search for the lowest filling of the orbitals (14 atoms, 2×2×2 k-mesh, spin-polarised, light settings): 3.3 min on 4 vCPUs (AMD EPYC).", "PBEsol+U single point, 3 runs (14 atoms, 2×2×2 k-mesh, spin-polarised): 9 to 11 s each on 4 vCPUs (AMD EPYC), summing to 31 s.", "HSE06 single point with band energies (14 atoms, 4×4×4 k-mesh, bands at 2 k-points, spin-polarised): 1.7 min on 32 vCPUs (AMD EPYC).", "Together these used 2.5 vCPU-hours."]}}